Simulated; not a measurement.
{"series": "Adsorption of compounds of Al on bare β-Si₃N₄(0001)", "what_changes": "the ligands", "about": "These values are gathered from the members' own records, and the series may have further members that aren't given here. A pair of members is compared in the methods that have both. The methods disagree on it if two put it in opposite orders, each by more than any stated margin, and it's otherwise too close to tell if one is within that margin. Signs are counted likewise. A percentage is null where the mean size is within the margin. Agreement between methods doesn't show that they're right.", "quantities": [{"quantity": "adsorption energy, in eV", "methods_and_checks": ["Plane-wave PAW DFT, with one adsorbate in a periodic slab's cell. A learned potential proposed the poses, r²SCAN+rVV10 relaxed the best, and the other functionals took its lowest structure, which they relaxed again on metals and left as it was elsewhere, so another form may be lower in them. Each value is for the lowest structure found in which the adsorbate stays whole, counted from the clean slab and the free adsorbate, and is negative for binding. A member that reacted in every start, or in effect in its lowest structure, is missing. Reactions weren't searched for and no barrier was calculated, so a member with no remark on a lower product may be only metastable too. Members can also differ in their cell, as each one's coverage shows, and unlike surfaces in their slab's thickness and in how fully they're ended."], "members": [{"member": "AlCl3", "note": "0.7 per nm²; Al bonded to the surface's N at 1.79 Å; counted from a metastable form of the clean slab; counted from the monomer, though its vapour can be largely dimers; the search also met a lower product of a reaction, at -5.77 eV in r²SCAN+rVV10; its class is unchecked against measurements", "r²SCAN+rVV10": -4.21, "rev-vdW-DF2": -3.83, "RPBE-D3": -3.63, "HSE06-D3": -4.51, "ωB97M-V": -4.28}, {"member": "AlMe2Cl", "note": "0.7 per nm²; Al bonded to the surface's N at 1.79 Å; counted from a metastable form of the clean slab; counted from the monomer, though its vapour can be largely dimers; the search also met a lower product of a reaction, at -7.14 eV in r²SCAN+rVV10; its class is unchecked against measurements", "r²SCAN+rVV10": -4.18, "rev-vdW-DF2": -3.77, "RPBE-D3": -3.54, "HSE06-D3": -4.43, "ωB97M-V": -4.22}, {"member": "AlMe3", "note": "0.7 per nm²; Al bonded to the surface's N at 1.87 Å; counted from a metastable form of the clean slab; counted from the monomer, though its vapour can be largely dimers; the search also met a lower product of a reaction, at -8.10 eV in r²SCAN+rVV10; its class is unchecked against measurements", "r²SCAN+rVV10": -2.98, "rev-vdW-DF2": -2.61, "RPBE-D3": -2.38, "HSE06-D3": -3.17, "ωB97M-V": -2.86}, {"member": "AlMe2(OiPr)", "note": "0.7 per nm²; Al bonded to the surface's N at 1.80 Å; counted from a metastable form of the clean slab; counted from the monomer, though its vapour can be largely dimers; the search also met a lower product of a reaction, at -7.99 eV in r²SCAN+rVV10; its class is unchecked against measurements", "r²SCAN+rVV10": -5.4, "rev-vdW-DF2": -4.87, "RPBE-D3": -4.61, "HSE06-D3": -5.62, "ωB97M-V": -5.51}, {"member": "AlEt3", "note": "0.7 per nm²; Al bonded to the surface's N at 1.86 Å; counted from a metastable form of the clean slab; counted from the monomer, though its vapour can be largely dimers; the search also met a lower product of a reaction, at -8.29 eV in r²SCAN+rVV10; its class is unchecked against measurements", "r²SCAN+rVV10": -4.34, "rev-vdW-DF2": -3.87, "RPBE-D3": -3.62, "HSE06-D3": -4.56, "ωB97M-V": -4.32}], "agreement": {"margin": 0.05, "all methods": {"on_each_member's_sign": {"agree": 5, "disagree": 0}, "on_each_pair's_order": {"agree": 8, "disagree": 0, "too_close_to_tell": 2}}, "rev-vdW-DF2 against r²SCAN+rVV10": {"on_each_member's_sign": {"agree": 5, "disagree": 0}, "on_each_pair's_order": {"agree": 8, "disagree": 0, "too_close_to_tell": 2}, "mean_difference": 0.432, "mean_absolute_difference_as_percent_of_the_mean_size": 10.2, "mean_absolute_difference_in_changes_between_members_as_percent_of_their_mean_size": 8.2}, "RPBE-D3 against r²SCAN+rVV10": {"on_each_member's_sign": {"agree": 5, "disagree": 0}, "on_each_pair's_order": {"agree": 8, "disagree": 0, "too_close_to_tell": 2}, "mean_difference": 0.666, "mean_absolute_difference_as_percent_of_the_mean_size": 15.8, "mean_absolute_difference_in_changes_between_members_as_percent_of_their_mean_size": 10.8}, "HSE06-D3 against r²SCAN+rVV10": {"on_each_member's_sign": {"agree": 5, "disagree": 0}, "on_each_pair's_order": {"agree": 8, "disagree": 0, "too_close_to_tell": 2}, "mean_difference": -0.236, "mean_absolute_difference_as_percent_of_the_mean_size": 5.6, "mean_absolute_difference_in_changes_between_members_as_percent_of_their_mean_size": 5.0}, "ωB97M-V against r²SCAN+rVV10": {"on_each_member's_sign": {"agree": 5, "disagree": 0}, "on_each_pair's_order": {"agree": 8, "disagree": 0, "too_close_to_tell": 2}, "mean_difference": -0.016, "mean_absolute_difference_as_percent_of_the_mean_size": 1.7, "mean_absolute_difference_in_changes_between_members_as_percent_of_their_mean_size": 11.0}}}]}